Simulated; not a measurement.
{"series": "Crystals of I and Mo", "what_changes": "the composition, and with it the structure", "about": "These values are gathered from the members' own records, and the series may have further members that aren't given here. A pair of members is compared in the methods that have both. The methods disagree on it if two put it in opposite orders, each by more than any stated margin, and it's otherwise too close to tell if one is within that margin. Signs are counted likewise. A percentage is null where the mean size is within the margin. Agreement between methods doesn't show that they're right.", "quantities": [{"quantity": "the static energy of formation from the elements, in eV an atom", "methods_and_checks": ["Plane-wave PAW DFT, with no Hubbard U or spin–orbit coupling. rev-vdW-DF2 made the structures, and the other functionals are single points on those. Each energy had a search for lower electronic states, and is extrapolated to no smearing. optB88-vdW is close kin to rev-vdW-DF2, so their agreement shows little, and RPBE has no dispersion, which leaves layered and molecular crystals strained or unbound. I is counted from the free molecule. This sort of solid hasn't been checked against measurements here."], "members": [{"member": "MoI4 in Cmc2_1 (36)", "rev-vdW-DF2": -0.481, "r²SCAN+rVV10": -0.564, "optB88-vdW": -0.551, "RPBE": -0.122}, {"member": "MoI3 in P6_3/mcm (193)", "rev-vdW-DF2": -0.48, "r²SCAN+rVV10": -0.677, "optB88-vdW": -0.563, "RPBE": -0.226}, {"member": "MoI2 in Cmce (64)", "rev-vdW-DF2": -0.62, "r²SCAN+rVV10": -0.706, "optB88-vdW": -0.674, "RPBE": -0.389}], "agreement": {"margin": 0.01, "all methods": {"on_each_member's_sign": {"agree": 3, "disagree": 0}, "on_each_pair's_order": {"agree": 2, "disagree": 0, "too_close_to_tell": 1}}, "r²SCAN+rVV10 against rev-vdW-DF2": {"on_each_member's_sign": {"agree": 3, "disagree": 0}, "on_each_pair's_order": {"agree": 2, "disagree": 0, "too_close_to_tell": 1}, "mean_difference": -0.122, "mean_absolute_difference_as_percent_of_the_mean_size": 23.1, "mean_absolute_difference_in_changes_between_members_as_percent_of_their_mean_size": 81.4}, "optB88-vdW against rev-vdW-DF2": {"on_each_member's_sign": {"agree": 3, "disagree": 0}, "on_each_pair's_order": {"agree": 2, "disagree": 0, "too_close_to_tell": 1}, "mean_difference": -0.069, "mean_absolute_difference_as_percent_of_the_mean_size": 13.1, "mean_absolute_difference_in_changes_between_members_as_percent_of_their_mean_size": 20.7}, "RPBE against rev-vdW-DF2": {"on_each_member's_sign": {"agree": 3, "disagree": 0}, "on_each_pair's_order": {"agree": 2, "disagree": 0, "too_close_to_tell": 1}, "mean_difference": 0.281, "mean_absolute_difference_as_percent_of_the_mean_size": 53.4, "mean_absolute_difference_in_changes_between_members_as_percent_of_their_mean_size": 91.4}}}]}